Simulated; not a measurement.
{"material": "Pnnm NiSb₂(110) on Pmc2₁ InGaN₂(010) [wurtzite (10-10)]", "family": "metals on semiconductors and insulators", "design": {"substrate": "InGaN2", "film": "NiSb2", "fit": 1}, "method": "One abrupt interface between two stoichiometric slabs in vacuum, at 0 K, with the film strained to the substrate. Indices are on the axes of each space group's standard setting. Each crystal was relaxed beforehand in r²SCAN+rVV10 in VASP. The learned potential PET-MAD ranked its faces and endings, and with D3 chose the arrangement, and but for magnetic metals and some other magnets set the film's thinning and inner displacements and each slab's far face, which DFT holds as they are. r²SCAN+rVV10 in our DFT code (PAW, 480 eV, dipole correction) relaxed up to 6 Å on each side of the interface, and the same atoms of each slab alone, for up to three pairs of endings. The values are those of the pair with the highest work of separation less the cost of its two cuts, which is the potential's less what the bare slabs gain in DFT. Band edges are those of the unstrained bulk crystals in HSE06, plus any spin–orbit shift from r²SCAN in VASP, lined up by the atoms' potentials in each slab's middle, and followed to the interface along any field there.", "check_against_measurements": {"summary": "The barriers were compared with published measurements on 249 pairs, whatever face was measured and with a pair's two barriers related by its measured gap, and were 0.45 eV off for electrons and 0.53 for holes (root mean square), with the largest misses on wide gaps. Their differences between two substrates under one metal beat predicting none, though for electrons only narrowly without the gaps of over 5 eV, but those between two metals on one substrate didn't: they were 0.44 eV off against 0.38, though 70% of those measured at 0.2 eV or more had the right sign. The works were compared with those of 62 pairs, mostly from liquid drops on ceramics or glass and then raised by 28% (the median by which the solid metals' calculated surface energies exceed their liquids' measured surface tensions), and were 0.76 J/m² too high on average, most of all on nitrides, SiC and diamond, and their differences were worse than predicting none (1.04 against 0.54 J/m²). The dipole is unchecked. Where two metals' barriers were calculated to differ by 0.65 eV or more, the measured difference was typically a third of that, so a ranking of metals is the calculation's, and may not hold in real contacts. The 25 electron barriers that were calculated at 0.6 eV or less, with 1.5 eV or more for holes, were 0.5 eV too low on average. About a fifth of the library was added after this comparison: most of its magnets, ordered alloys and semimetals, every crystal of over 24 atoms, and those with Pr, Nd or a noble gas. Eleven electron barriers with those metals, seven of them Cr's, were then 0.77 eV off, or 0.43 without Cr on BN, which was 2.2 eV too low. Three more were stopped unfinished.", "properties": {"electron barrier": {"bar": "missed, with an error in a change of substrate of 0.63 eV, against a bar of 0.40 and 1.31 for predicting no change", "least_change_taken_as_resolved": "0.65 eV"}, "hole barrier": {"bar": "missed, with an error in a change of substrate of 0.80 eV, against a bar of 0.40 and 1.71 for predicting no change", "least_change_taken_as_resolved": "0.8 eV"}}, "failed": {"a barrier's change between two metals on one substrate": "an error of 0.44 eV, against a bar of 0.40 and 0.38 for predicting no change", "work of separation": "an error in a change of 1.04 J/m², against a bar of 0.45 and 0.54 for predicting no change"}}, "known_limit": "Against measurements of liquid metals on crystals with a gap, this method's works of separation did worse than predicting no change. They are those of ideal, clean faces, and can be many times the measured ones, above all on diamond, SiC and nitrides.", "warnings": ["Under this face, InGaN₂'s ordered cell has planes with unlike shares of In and Ga, where a random alloy's are alike. So its bare levels and the values belong to this ordering and ending, and needn't be the alloy's.", "InGaN₂ is a small ordered cell, which stands for a crystal whose mixed atoms are usually disordered. Its gap and band edges may differ from a random one's by a few tenths of an eV.", "Nothing tests how far the two crystals would react in time, or whether this interface could be grown. Other faces, endings or oxygen contents can give very different values."], "caution": "Some of these results are doubtful; see the notes after them.", "substrate": {"formula": "InGaN2", "space_group": "Pmc2_1", "lattice_lengths_A": [3.341, 5.848, 5.45], "face": "(010)", "cells_in_the_ending": 1, "outer_planes_before_relaxing": "InN, GaN at 1.0 Å, GaN at 2.8 Å", "on_the_relaxed_bare_face": "each element's outermost atom lies at a depth of 0.0 Å for N, 0.2 Å for In and 0.8 Å for Ga", "hse06_gap_eV": 1.59, "r2scan_rvv10_gap_without_spin_orbit_coupling_eV": 0.82, "spin_orbit_coupling_included": true, "bare_ionisation_energy_eV": 5.82, "bare_electron_affinity_eV": 4.23}, "film": {"formula": "NiSb2", "space_group": "Pnnm", "lattice_lengths_A": [5.172, 6.294, 3.848], "face": "(110)", "cells_in_the_ending": 1, "outer_planes_before_relaxing": "Sb, Ni₂ at 0.6 Å, Sb at 1.1 Å, Sb at 2.2 Å", "on_the_relaxed_bare_face": "each element's outermost atom lies at a depth of 0.0 Å for Sb and 0.7 Å for Ni", "note": "The lattice lengths are the unstrained crystal's, and the bare levels the strained film's.", "bare_work_function_eV": 4.73}, "fit": "3 cells of NiSb₂(110) on 5 of InGaN₂(010), with [1-11] along [201], in 91.0 Å² and 214 atoms; the film is strained by +1.8% and −4.9% in the plane and +1.2% along its normal", "values": {"electron_barrier_eV": 0.11, "hole_barrier_eV": 1.49, "work_of_separation_J_per_m2": 1.69, "shortest_distance_across_A": 2.01, "interface_dipole_eV": 0.4}, "standard_errors": {"electron_barrier_eV": 0.2, "hole_barrier_eV": 0.2, "interface_dipole_eV": 0.2}, "definitions": {"electron_barrier_eV": "The substrate's conduction edge less the Fermi level.", "hole_barrier_eV": "The Fermi level less the substrate's valence edge.", "work_of_separation_J_per_m2": "The energy to part the interface into two relaxed slabs, with the film still strained.", "shortest_distance_across_A": "The shortest distance between an atom of the substrate and one of the film.", "interface_dipole_eV": "How far joining raises the film's levels against the substrate's, from where a common vacuum level puts them.", "standard_errors": "Rough allowances for tied endings, a field in a slab, charge in r²SCAN's bands or a semimetal's gap on the k-mesh. They aren't statistical, and leave out the method's own error."}, "search": ["the learned potential PET-MAD, with D3's dispersion, relaxed 96 placings of 6 pairs of endings, and has a work of separation of 1.74 J/m² for this one", "InGaN₂ ends, before relaxing and in one cell of its face, in InN, GaN at 1.0 Å, GaN at 2.8 Å", "NiSb₂ ends, before relaxing and in one cell of its face, in Sb, Ni₂ at 0.6 Å, Sb at 1.1 Å, Sb at 2.2 Å", "InGaN₂'s indices are on its ordered cell's axes, and its (010) is the (10-10) face of its parent wurtzite"], "other_endings": ["in the same DFT with NiSb₂ ending in Sb, Sb at 1.1 Å, Ni₂ at 1.7 Å, Sb at 2.2 Å, which ranks 0.14 J/m² behind: electron barrier 0.09 eV, hole barrier 1.51 eV, dipole +0.38 eV and work of separation 1.51 J/m², with a bare work function of 4.69 eV for NiSb₂ and Sb–N nearest across (its joined cell's furthest atom, of Sb, moved 1.78 Å; less sure, for charge in r²SCAN's own bands and a rearranged joined cell)", "in the same DFT with InGaN₂ ending in GaN, InN at 1.0 Å, which ranks 0.32 J/m² behind: electron barrier −0.08 eV, hole barrier 1.67 eV, dipole −0.16 eV and work of separation 1.42 J/m², with a bare ionisation energy of 6.56 eV for InGaN₂ and Ni–N nearest across (its joined cell's furthest atom, of Sb, moved 0.72 Å; less sure, for charge in r²SCAN's own bands and a negative barrier)"], "bonding": "shortest distance across 2.01 Å (Ni–N, the film's atom first); contacts within 1.17 times their covalent radii and 0.7 Å of both atoms' shortest: Ni–N 2.2 per nm² at 2.01–2.07 Å, Sb–N 3.3 per nm² at 2.12–2.19 Å, Ni–In 4.4 per nm² at 2.57–2.71 Å, Sb–In 3.3 per nm² at 2.78–3.17 Å", "structure": {"cell_A": [[-6.682, 5.45, 0.0], [-3.341, -10.899, 0.0], [0.0, 0.0, 48.0]], "symbols": "In N Ga N N Ga N In In N Ga N N Ga N In In N Ga N N Ga N In In N Ga N N Ga N In In N Ga N N Ga N In In N Ga N N Ga N In In N Ga N N Ga N In In N Ga N N Ga N In In N Ga N N Ga N In In N Ga N N Ga N In In N Ga N N Ga N In In N Ga N N Ga N In In N Ga N N Ga N In In N Ga N N Ga N In In N Ga N N Ga N In In N Ga N N Ga N In In N Ga N N Ga N In In N Ga N N Ga N In In N Ga N N Ga N In In N Ga N N Ga N In Sb Sb Sb Ni Ni Sb Sb Sb Sb Ni Ni Sb Sb Sb Sb Ni Ni Sb Sb Sb Sb Ni Ni Sb Sb Sb Sb Ni Ni Sb Sb Sb Sb Ni Ni Sb Sb Sb Sb Ni Ni Sb Sb Sb Sb Ni Ni Sb Sb Sb Sb Ni Ni Sb", "substrate_atoms": 160, "positions_from_the_learned_potential_A": [[-6.68, -0.2, 7.18], [-6.68, -2.23, 6.96], [-5.01, -2.74, 7.8], [-5.01, -4.67, 8.0], [-5.01, -1.95, 9.65], [-5.01, -0.02, 9.82], [-6.68, -4.88, 10.67], [-6.68, -2.71, 10.72], [-6.68, -0.0, 12.76], [-6.68, -2.17, 12.82], [-5.01, -2.73, 13.73], [-5.01, -4.68, 13.83], [-5.01, -1.95, 15.51], [-5.01, -0.01, 15.61], [-6.68, -4.9, 16.52], [-6.68, -2.73, 16.58], [-6.68, -0.0, 18.6], [-6.68, -2.17, 18.67], [-5.01, -2.73, 19.58], [-5.01, -4.68, 19.68], [-5.01, -1.95, 21.36], [-5.01, -0.01, 21.46], [-6.68, -4.9, 22.36], [-6.68, -2.73, 22.43], [-6.66, 0.02, 24.46], [-6.71, -2.16, 24.51], [-5.04, -2.72, 25.35], [-4.99, -4.67, 25.48], [-5.04, -1.84, 27.09], [-4.96, 0.07, 27.39], [-6.59, -4.71, 28.05], [-6.74, -2.42, 28.21], [-6.68, 5.25, 7.18], [-6.68, 3.22, 6.96], [-5.01, 2.71, 7.8], [-5.01, 0.78, 8.0], [-5.01, 3.5, 9.65], [-8.35, -5.47, 9.82], [-6.68, 0.57, 10.67], [-6.68, 2.74, 10.72], [-6.68, 5.45, 12.76], [-6.68, 3.28, 12.82], [-5.01, 2.72, 13.73], [-5.01, 0.77, 13.83], [-5.01, 3.5, 15.51], [-8.35, -5.46, 15.61], [-6.68, 0.55, 16.52], [-6.68, 2.72, 16.58], [-6.68, 5.45, 18.6], [-6.68, 3.28, 18.67], [-5.01, 2.72, 19.58], [-5.01, 0.77, 19.68], [-5.01, 3.5, 21.36], [-8.35, -5.46, 21.46], [-6.68, 0.55, 22.36], [-6.68, 2.72, 22.43], [-0.02, 0.01, 24.46], [-6.65, 3.28, 24.51], [-4.98, 2.73, 25.42], [-5.01, 0.8, 25.58], [-4.95, 3.5, 27.2], [-8.25, -5.45, 27.24], [-6.79, 0.53, 28.21], [-6.69, 2.73, 28.21], [-3.34, -0.2, 7.18], [-3.34, -2.23, 6.96], [-1.67, -2.74, 7.8], [-1.67, -4.67, 8.0], [-1.67, -1.95, 9.65], [-1.67, -0.02, 9.82], [-3.34, -4.88, 10.67], [-3.34, -2.71, 10.72], [-3.34, -0.0, 12.76], [-3.34, -2.17, 12.82], [-1.67, -2.73, 13.73], [-1.67, -4.68, 13.83], [-1.67, -1.95, 15.51], [-1.67, -0.01, 15.61], [-3.34, -4.9, 16.52], [-3.34, -2.73, 16.58], [-3.34, -0.0, 18.6], [-3.34, -2.17, 18.67], [-1.67, -2.73, 19.58], [-1.67, -4.68, 19.68], [-1.67, -1.95, 21.36], [-1.67, -0.01, 21.46], [-3.34, -4.9, 22.36], [-3.34, -2.73, 22.43], [-3.34, 0.02, 24.47], [-3.35, -2.15, 24.5], [-1.66, -2.71, 25.35], [-1.68, -4.65, 25.48], [-1.67, -1.93, 27.12], [-1.71, -0.01, 27.4], [-3.37, -4.9, 28.2], [-3.41, -2.77, 28.0], [-6.68, -5.65, 7.18], [-6.68, -7.68, 6.96], [-5.01, -8.19, 7.8], [-1.67, 0.78, 8.0], [-5.01, -7.4, 9.65], [-5.01, -5.47, 9.82], [-3.34, 0.57, 10.67], [-6.68, -8.16, 10.72], [-6.68, -5.45, 12.76], [-6.68, -7.62, 12.82], [-5.01, -8.18, 13.73], [-1.67, 0.77, 13.83], [-5.01, -7.4, 15.51], [-5.01, -5.46, 15.61], [-3.34, 0.55, 16.52], [-3.34, 2.72, 16.58], [-6.68, -5.45, 18.6], [-6.68, -7.62, 18.67], [-5.01, -8.18, 19.58], [-1.67, 0.77, 19.68], [-5.01, -7.4, 21.36], [-5.01, -5.46, 21.46], [-3.34, 0.55, 22.36], [-3.34, 2.72, 22.43], [-6.67, -5.46, 24.42], [-6.66, -7.63, 24.52], [-5.02, -8.19, 25.47], [-1.68, 0.77, 25.61], [-5.0, -7.43, 27.26], [-4.98, -5.48, 27.24], [-3.34, 0.56, 28.45], [-6.67, -8.1, 28.46], [-3.34, -5.65, 7.18], [-3.34, -7.68, 6.96], [-8.35, -2.74, 7.8], [-8.35, -4.67, 8.0], [-8.35, -1.95, 9.65], [-8.35, -0.02, 9.82], [-3.34, -10.33, 10.67], [-3.34, -8.16, 10.72], [-3.34, -5.45, 12.76], [-3.34, -7.62, 12.82], [-8.35, -2.73, 13.73], [-8.35, -4.68, 13.83], [-8.35, -1.95, 15.51], [-8.35, -0.01, 15.61], [-3.34, -10.35, 16.52], [-3.34, -8.18, 16.58], [-3.34, -5.45, 18.6], [-3.34, -7.62, 18.67], [-8.35, -2.73, 19.58], [-8.35, -4.68, 19.68], [-8.35, -1.95, 21.36], [-8.35, -0.01, 21.46], [-3.34, -10.35, 22.36], [-3.34, -8.18, 22.43], [-3.34, -5.47, 24.41], [-3.37, -7.64, 24.52], [-8.39, -2.74, 25.39], [-8.34, -4.68, 25.49], [-8.48, -1.93, 27.15], [-1.76, -5.44, 27.24], [-3.24, -10.47, 28.22], [-3.33, -8.22, 28.42], [-4.25, -2.68, 41.04], [-5.52, -0.0, 40.38], [-4.97, 3.54, 39.54], [-3.99, -3.32, 38.63], [-4.03, 1.2, 38.68], [-3.04, -1.03, 38.15], [-5.85, 0.55, 37.04], [-3.62, -4.21, 36.36], [-3.04, -0.86, 35.25], [-5.42, -0.38, 34.63], [-2.08, -3.13, 34.68], [-4.47, 1.92, 34.1], [-3.77, -3.89, 32.8], [-5.02, -1.23, 32.21], [-4.53, 2.03, 31.24], [-6.82, 2.71, 30.76], [-3.46, -0.02, 30.42], [-2.52, -2.29, 30.58], [-0.91, -0.87, 41.04], [-5.52, -9.09, 40.38], [-4.97, -5.55, 39.54], [-0.65, -1.5, 38.63], [-4.03, -7.88, 38.68], [-9.72, -4.66, 38.15], [-5.85, -8.54, 37.04], [-6.96, 3.06, 36.36], [-9.72, -4.5, 35.25], [-2.09, 1.46, 34.66], [-5.41, 4.17, 34.72], [-4.45, -7.14, 34.02], [-7.24, 3.5, 33.09], [-1.74, 0.59, 32.28], [-4.47, -6.97, 31.05], [-6.96, -6.64, 30.75], [-3.43, -9.12, 30.92], [-9.36, -5.84, 30.15], [-7.59, -4.5, 41.04], [-8.86, -1.82, 40.38], [-1.63, -3.73, 39.54], [-7.33, -5.14, 38.63], [-7.37, -0.61, 38.68], [-6.38, -2.84, 38.15], [-2.51, -6.72, 37.04], [-6.96, -6.02, 36.36], [-6.38, -2.68, 35.25], [-8.78, -2.18, 34.73], [-5.4, -4.91, 34.65], [-7.82, 0.08, 33.94], [-7.24, -5.63, 33.05], [-8.29, -3.04, 32.43], [-7.47, 0.22, 30.28], [-3.45, -4.76, 30.2], [-6.78, -2.14, 30.74], [-6.06, -4.45, 30.09]], "relaxed_positions_A": [[-6.68, -0.2, 7.18], [-6.68, -2.23, 6.96], [-5.01, -2.74, 7.8], [-5.01, -4.67, 8.0], [-5.01, -1.95, 9.65], [-5.01, -0.02, 9.82], [-6.68, -4.88, 10.67], [-6.68, -2.71, 10.72], [-6.68, -0.0, 12.76], [-6.68, -2.17, 12.82], [-5.01, -2.73, 13.73], [-5.01, -4.68, 13.83], [-5.01, -1.95, 15.51], [-5.01, -0.01, 15.61], [-6.68, -4.9, 16.52], [-6.68, -2.73, 16.58], [-6.68, -0.0, 18.6], [-6.68, -2.17, 18.67], [-5.01, -2.73, 19.58], [-5.01, -4.68, 19.68], [-5.01, -1.95, 21.36], [-5.01, -0.01, 21.46], [-6.68, -4.9, 22.36], [-6.68, -2.73, 22.43], [-6.66, 0.01, 24.47], [-6.71, -2.16, 24.51], [-5.03, -2.72, 25.37], [-4.99, -4.67, 25.48], [-5.02, -1.85, 27.11], [-4.95, 0.07, 27.4], [-6.59, -4.69, 28.03], [-6.74, -2.42, 28.2], [-6.68, 5.25, 7.18], [-6.68, 3.22, 6.96], [-5.01, 2.71, 7.8], [-5.01, 0.78, 8.0], [-5.01, 3.5, 9.65], [-8.35, -5.47, 9.82], [-6.68, 0.57, 10.67], [-6.68, 2.74, 10.72], [-6.68, 5.45, 12.76], [-6.68, 3.28, 12.82], [-5.01, 2.72, 13.73], [-5.01, 0.77, 13.83], [-5.01, 3.5, 15.51], [-8.35, -5.46, 15.61], [-6.68, 0.55, 16.52], [-6.68, 2.72, 16.58], [-6.68, 5.45, 18.6], [-6.68, 3.28, 18.67], [-5.01, 2.72, 19.58], [-5.01, 0.77, 19.68], [-5.01, 3.5, 21.36], [-8.35, -5.46, 21.46], [-6.68, 0.55, 22.36], [-6.68, 2.72, 22.43], [-0.02, 0.0, 24.47], [-6.66, 3.28, 24.51], [-4.98, 2.73, 25.44], [-5.0, 0.8, 25.59], [-4.94, 3.5, 27.2], [-8.25, -5.45, 27.24], [-6.78, 0.53, 28.18], [-6.68, 2.73, 28.21], [-3.34, -0.2, 7.18], [-3.34, -2.23, 6.96], [-1.67, -2.74, 7.8], [-1.67, -4.67, 8.0], [-1.67, -1.95, 9.65], [-1.67, -0.02, 9.82], [-3.34, -4.88, 10.67], [-3.34, -2.71, 10.72], [-3.34, -0.0, 12.76], [-3.34, -2.17, 12.82], [-1.67, -2.73, 13.73], [-1.67, -4.68, 13.83], [-1.67, -1.95, 15.51], [-1.67, -0.01, 15.61], [-3.34, -4.9, 16.52], [-3.34, -2.73, 16.58], [-3.34, -0.0, 18.6], [-3.34, -2.17, 18.67], [-1.67, -2.73, 19.58], [-1.67, -4.68, 19.68], [-1.67, -1.95, 21.36], [-1.67, -0.01, 21.46], [-3.34, -4.9, 22.36], [-3.34, -2.73, 22.43], [-3.34, 0.02, 24.48], [-3.35, -2.15, 24.5], [-1.66, -2.71, 25.37], [-1.68, -4.65, 25.48], [-1.68, -1.94, 27.14], [-1.71, -0.01, 27.4], [-3.37, -4.9, 28.19], [-3.4, -2.78, 28.04], [-6.68, -5.65, 7.18], [-6.68, -7.68, 6.96], [-5.01, -8.19, 7.8], [-1.67, 0.78, 8.0], [-5.01, -7.4, 9.65], [-5.01, -5.47, 9.82], [-3.34, 0.57, 10.67], [-6.68, -8.16, 10.72], [-6.68, -5.45, 12.76], [-6.68, -7.62, 12.82], [-5.01, -8.18, 13.73], [-1.67, 0.77, 13.83], [-5.01, -7.4, 15.51], [-5.01, -5.46, 15.61], [-3.34, 0.55, 16.52], [-3.34, 2.72, 16.58], [-6.68, -5.45, 18.6], [-6.68, -7.62, 18.67], [-5.01, -8.18, 19.58], [-1.67, 0.77, 19.68], [-5.01, -7.4, 21.36], [-5.01, -5.46, 21.46], [-3.34, 0.55, 22.36], [-3.34, 2.72, 22.43], [-6.66, -5.46, 24.43], [-6.66, -7.63, 24.52], [-5.02, -8.19, 25.48], [-1.68, 0.77, 25.61], [-5.01, -7.43, 27.26], [-4.98, -5.48, 27.25], [-3.33, 0.57, 28.44], [-6.66, -8.1, 28.49], [-3.34, -5.65, 7.18], [-3.34, -7.68, 6.96], [-8.35, -2.74, 7.8], [-8.35, -4.67, 8.0], [-8.35, -1.95, 9.65], [-8.35, -0.02, 9.82], [-3.34, -10.33, 10.67], [-3.34, -8.16, 10.72], [-3.34, -5.45, 12.76], [-3.34, -7.62, 12.82], [-8.35, -2.73, 13.73], [-8.35, -4.68, 13.83], [-8.35, -1.95, 15.51], [-8.35, -0.01, 15.61], [-3.34, -10.35, 16.52], [-3.34, -8.18, 16.58], [-3.34, -5.45, 18.6], [-3.34, -7.62, 18.67], [-8.35, -2.73, 19.58], [-8.35, -4.68, 19.68], [-8.35, -1.95, 21.36], [-8.35, -0.01, 21.46], [-3.34, -10.35, 22.36], [-3.34, -8.18, 22.43], [-3.33, -5.48, 24.42], [-3.37, -7.64, 24.51], [-8.39, -2.74, 25.4], [-8.34, -4.68, 25.48], [-8.49, -1.94, 27.15], [-1.76, -5.45, 27.23], [-3.24, -10.46, 28.2], [-3.34, -8.23, 28.43], [-4.24, -2.66, 41.09], [-5.51, 0.02, 40.43], [-4.96, 3.56, 39.59], [-3.98, -3.3, 38.68], [-4.02, 1.23, 38.73], [-3.03, -1.0, 38.2], [-5.84, 0.57, 37.09], [-3.61, -4.18, 36.41], [-3.03, -0.84, 35.3], [-5.42, -0.37, 34.68], [-2.09, -3.11, 34.7], [-4.47, 1.95, 34.17], [-3.8, -3.88, 32.84], [-5.06, -1.22, 32.26], [-4.54, 1.99, 31.3], [-6.83, 2.68, 30.79], [-3.49, -0.04, 30.41], [-2.54, -2.31, 30.65], [-0.9, -0.84, 41.09], [-5.51, -9.06, 40.43], [-4.96, -5.52, 39.59], [-0.64, -1.48, 38.68], [-4.02, -7.86, 38.73], [-9.71, -4.63, 38.2], [-5.84, -8.51, 37.09], [-6.95, 3.09, 36.41], [-9.72, -4.47, 35.3], [-2.09, 1.47, 34.72], [-5.41, 4.19, 34.78], [-4.46, -7.14, 34.09], [-7.24, 3.53, 33.11], [-1.73, 0.62, 32.32], [-4.44, -6.96, 31.05], [-6.97, -6.68, 30.77], [-3.39, -9.11, 30.98], [-9.38, -5.84, 30.15], [-7.58, -4.47, 41.09], [-8.85, -1.8, 40.43], [-1.62, -3.71, 39.59], [-7.32, -5.11, 38.68], [-7.36, -0.59, 38.73], [-6.37, -2.82, 38.2], [-2.5, -6.7, 37.09], [-6.95, -6.0, 36.41], [-6.37, -2.66, 35.3], [-8.77, -2.17, 34.79], [-5.4, -4.9, 34.69], [-7.82, 0.1, 34.01], [-7.26, -5.66, 33.08], [-8.26, -3.03, 32.5], [-7.42, 0.22, 30.23], [-3.47, -4.75, 30.19], [-6.79, -2.14, 30.76], [-6.13, -4.49, 30.09]], "largest_force_eV_per_A": 0.022}, "notes_on_the_results": {"warnings": ["The Fermi level has reached r²SCAN's own conduction band, whose carriers hold it back, so the barriers are less sure. The edges are read just behind the relaxed atoms."]}, "run_times": ["structure search with the learned potential PET-MAD and D3 (214 atoms): 458 s on 16 vCPUs (Intel Xeon).", "r²SCAN+rVV10 potentials and edges of a bulk crystal in our DFT code (8 atoms): 4 s on 16 vCPUs (AMD EPYC).", "HSE06 band edges of a bulk crystal in our DFT code (8 atoms): 22 s on 16 vCPUs (AMD EPYC).", "r²SCAN+rVV10 relaxation of a slab in our DFT code, 7 runs (54 to 214 atoms): 72 to 717 s each on 16 vCPUs (AMD EPYC).", "r²SCAN+rVV10 single point of a slab in our DFT code, 3 runs (214 atoms): 274 to 307 s each on 60 vCPUs (AMD EPYC).", "r²SCAN+rVV10 single point of a slab in our DFT code, 4 runs (54 to 160 atoms): 84 to 316 s each on 16 vCPUs (AMD EPYC)."]}